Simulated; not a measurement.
{"material": "Pm-3m BaNbO₃(110) on I-42d CuGaSe₂(110)", "family": "metals on semiconductors and insulators", "design": {"substrate": "CuGaSe2", "film": "BaNbO3", "fit": 1}, "method": "One abrupt interface between two stoichiometric slabs in vacuum, at 0 K, with the film strained to the substrate. Indices are on the axes of each space group's standard setting. Each crystal was relaxed beforehand in r²SCAN+rVV10 in VASP. The learned potential PET-MAD ranked its faces and endings, and with D3 chose the arrangement, and but for magnetic metals and some other magnets set the film's thinning and inner displacements and each slab's far face, which DFT holds as they are. r²SCAN+rVV10 in our DFT code (PAW, 480 eV, dipole correction) relaxed up to 6 Å on each side of the interface, and the same atoms of each slab alone, for up to three pairs of endings. The values are those of the pair with the highest work of separation less the cost of its two cuts, which is the potential's less what the bare slabs gain in DFT. Band edges are those of the unstrained bulk crystals in HSE06, plus any spin–orbit shift from r²SCAN in VASP, lined up by the atoms' potentials in each slab's middle, and followed to the interface along any field there.", "check_against_measurements": {"summary": "The barriers were compared with published measurements on 249 pairs, whatever face was measured and with a pair's two barriers related by its measured gap, and were 0.45 eV off for electrons and 0.53 for holes (root mean square), with the largest misses on wide gaps. Their differences between two substrates under one metal beat predicting none, though for electrons only narrowly without the gaps of over 5 eV, but those between two metals on one substrate didn't: they were 0.44 eV off against 0.38, though 70% of those measured at 0.2 eV or more had the right sign. The works were compared with those of 62 pairs, mostly from liquid drops on ceramics or glass and then raised by 28% (the median by which the solid metals' calculated surface energies exceed their liquids' measured surface tensions), and were 0.76 J/m² too high on average, most of all on nitrides, SiC and diamond, and their differences were worse than predicting none (1.04 against 0.54 J/m²). The dipole is unchecked. Where two metals' barriers were calculated to differ by 0.65 eV or more, the measured difference was typically a third of that, so a ranking of metals is the calculation's, and may not hold in real contacts. The 25 electron barriers that were calculated at 0.6 eV or less, with 1.5 eV or more for holes, were 0.5 eV too low on average. About a fifth of the library was added after this comparison: most of its magnets, ordered alloys and semimetals, every crystal of over 24 atoms, and those with Pr, Nd or a noble gas. Eleven electron barriers with those metals, seven of them Cr's, were then 0.77 eV off, or 0.43 without Cr on BN, which was 2.2 eV too low. Three more were stopped unfinished.", "properties": {"electron barrier": {"bar": "missed, with an error in a change of substrate of 0.63 eV, against a bar of 0.40 and 1.31 for predicting no change", "least_change_taken_as_resolved": "0.65 eV"}, "hole barrier": {"bar": "missed, with an error in a change of substrate of 0.80 eV, against a bar of 0.40 and 1.71 for predicting no change", "least_change_taken_as_resolved": "0.8 eV"}}, "failed": {"a barrier's change between two metals on one substrate": "an error of 0.44 eV, against a bar of 0.40 and 0.38 for predicting no change", "work of separation": "an error in a change of 1.04 J/m², against a bar of 0.45 and 0.54 for predicting no change"}}, "known_limit": "Against measurements of liquid metals on crystals with a gap, this method's works of separation did worse than predicting no change. They are those of ideal, clean faces, and can be many times the measured ones, above all on diamond, SiC and nitrides. Our DFT code often warns that a k-mesh, which is shifted off Γ, lacks the crystal's symmetry. For 107 bulk crystals with that warning, the HSE06 gaps were within 0.1 eV of VASP's. Its effect on the slabs is untested.", "warnings": ["BaNbO₃ is taken to have no magnetic order, and so has no spin here, whether or not r²SCAN would give it a moment.", "Nothing tests how far the two crystals would react in time, or whether this interface could be grown. Other faces, endings or oxygen contents can give very different values."], "caution": "Some of these results are doubtful; see the notes after them.", "substrate": {"formula": "CuGaSe2", "space_group": "I-42d", "lattice_lengths_A": [5.594, 5.594, 11.04], "face": "(110)", "cells_in_the_ending": 1, "outer_planes_before_relaxing": "CuGaSe₂, CuGaSe₂ at 2.0 Å", "on_the_relaxed_bare_face": "each element's outermost atom lies at a depth of 0.0 Å for Se, 0.9 Å for Ga and 0.9 Å for Cu", "hse06_gap_eV": 1.36, "r2scan_rvv10_gap_without_spin_orbit_coupling_eV": 0.59, "spin_orbit_coupling_included": true, "bare_ionisation_energy_eV": 5.59, "bare_electron_affinity_eV": 4.23}, "film": {"formula": "BaNbO3", "space_group": "Pm-3m", "lattice_lengths_A": [4.087, 4.087, 4.087], "face": "(110)", "cells_in_the_ending": 1, "outer_planes_before_relaxing": "O, BaNbO at 1.4 Å, O₂ at 2.9 Å (the cut goes through a plane of O₂, and leaves it partly filled, with O)", "on_the_relaxed_bare_face": "each element's outermost atom lies at a depth of 0.0 Å for O, 1.1 Å for Ba and 1.3 Å for Nb", "note": "The lattice lengths are the unstrained crystal's, and the bare levels the strained film's.", "bare_work_function_eV": 3.46}, "fit": "2 cells of BaNbO₃(110) on 1 of CuGaSe₂(110), with [1-1-1] along [1-11], in 43.7 Å² and 88 atoms; the film is strained by −3.2% and −4.5% in the plane and +3.4% along its normal", "values": {"electron_barrier_eV": 0.01, "hole_barrier_eV": 1.35, "work_of_separation_J_per_m2": 1.09, "shortest_distance_across_A": 1.88, "interface_dipole_eV": -0.78}, "standard_errors": {"electron_barrier_eV": 0.2, "hole_barrier_eV": 0.2, "interface_dipole_eV": 0.2}, "definitions": {"electron_barrier_eV": "The substrate's conduction edge less the Fermi level.", "hole_barrier_eV": "The Fermi level less the substrate's valence edge.", "work_of_separation_J_per_m2": "The energy to part the interface into two relaxed slabs, with the film still strained.", "shortest_distance_across_A": "The shortest distance between an atom of the substrate and one of the film.", "interface_dipole_eV": "How far joining raises the film's levels against the substrate's, from where a common vacuum level puts them.", "standard_errors": "Rough allowances for tied endings, a field in a slab, charge in r²SCAN's bands or a semimetal's gap on the k-mesh. They aren't statistical, and leave out the method's own error."}, "search": ["the learned potential PET-MAD, with D3's dispersion, relaxed 32 placings, and has a work of separation of 1.15 J/m² for this one", "CuGaSe₂ ends, before relaxing and in one cell of its face, in CuGaSe₂, CuGaSe₂ at 2.0 Å", "BaNbO₃ ends, before relaxing and in one cell of its face, in O, BaNbO at 1.4 Å, O₂ at 2.9 Å (the cut goes through a plane of O₂, and leaves it partly filled, with O)"], "other_endings": [], "bonding": "shortest distance across 1.88 Å (O–Ga, the film's atom first); contacts within 1.17 times their covalent radii and 0.7 Å of both atoms' shortest: O–Ga 2.3 per nm² at 1.88 Å, O–Cu 2.3 per nm² at 2.05 Å, Nb–Se 2.3 per nm² at 3.18 Å, Ba–Se 4.6 per nm² at 3.23–3.29 Å", "structure": {"cell_A": [[6.791, 0.0, 0.0], [-2.183, 6.431, 0.0], [0.0, 0.0, 50.4]], "symbols": "Se Cu Ga Se Se Cu Ga Se Se Cu Ga Se Se Cu Ga Se Se Cu Ga Se Se Cu Ga Se Se Cu Ga Se Se Cu Ga Se Se Cu Ga Se Se Cu Ga Se Se Cu Ga Se Se Cu Ga Se O Ba Nb O O O Ba Nb O O O Ba Nb O O O Ba Nb O O O Ba Nb O O O Ba Nb O O O Ba Nb O O O Ba Nb O O", "substrate_atoms": 48, "positions_from_the_learned_potential_A": [[-1.15, 5.7, 7.95], [5.3, 3.41, 8.55], [3.08, 0.39, 8.53], [3.39, 2.47, 7.61], [0.1, 2.42, 9.96], [2.5, 3.03, 9.75], [6.72, 0.0, 9.95], [2.31, 5.52, 9.96], [3.44, 2.4, 11.89], [1.21, 6.42, 11.9], [-1.07, 3.23, 11.92], [-1.07, 5.65, 11.94], [2.34, 5.64, 13.88], [6.79, 0.0, 13.89], [2.3, 3.22, 13.89], [0.02, 2.4, 13.91], [-1.07, 5.61, 15.86], [5.7, 3.22, 15.87], [3.4, 0.0, 15.87], [3.43, 2.42, 15.89], [0.04, 2.42, 17.83], [2.3, 3.22, 17.85], [6.79, 0.0, 17.85], [2.33, 5.61, 17.87], [3.42, 2.4, 19.81], [3.4, 0.0, 19.83], [5.7, 3.22, 19.83], [-1.05, 5.64, 19.84], [2.34, 5.64, 21.79], [6.79, 0.0, 21.81], [2.3, 3.22, 21.81], [0.02, 2.4, 21.82], [-1.07, 5.61, 23.77], [5.7, 3.22, 23.78], [3.4, 0.0, 23.78], [3.43, 2.42, 23.8], [0.08, 2.44, 25.71], [2.34, 3.24, 25.76], [-0.0, 0.01, 25.75], [2.33, 5.63, 25.8], [3.5, 2.33, 27.66], [1.18, 6.35, 27.78], [-1.06, 3.25, 27.66], [-1.11, 5.66, 27.78], [2.2, 5.67, 29.86], [6.63, 0.07, 29.71], [2.46, 3.33, 29.54], [0.1, 2.48, 29.64], [5.79, 1.62, 42.79], [1.27, 2.43, 41.69], [4.74, 2.38, 41.51], [-1.06, 4.09, 41.46], [1.14, 0.09, 40.0], [5.67, 1.71, 39.9], [-1.05, 4.09, 38.53], [0.05, 0.87, 38.51], [1.2, 2.48, 38.48], [5.72, 1.67, 37.0], [1.17, 0.06, 37.01], [1.19, 2.49, 35.52], [4.6, 2.48, 35.5], [-1.05, 4.09, 35.52], [1.15, 0.11, 34.11], [5.69, 1.7, 34.0], [-1.06, 4.03, 32.29], [0.16, 0.82, 32.57], [1.17, 2.52, 32.61], [-0.97, 6.38, 31.28], [1.3, 4.84, 42.79], [3.57, 5.65, 41.69], [0.25, 5.59, 41.51], [3.43, 0.88, 41.46], [3.44, 3.3, 40.0], [1.18, 4.92, 39.9], [3.43, 0.88, 38.53], [2.36, 4.08, 38.51], [3.5, 5.69, 38.48], [1.23, 4.89, 37.0], [3.48, 3.28, 37.01], [3.5, 5.7, 35.53], [0.11, 5.69, 35.51], [3.45, 0.87, 35.52], [3.43, 3.28, 34.07], [1.2, 4.91, 34.0], [3.46, 0.85, 32.46], [2.41, 4.08, 32.59], [3.54, 5.68, 32.72], [3.43, 3.09, 31.15]], "relaxed_positions_A": [[-1.15, 5.7, 7.95], [5.3, 3.41, 8.55], [3.08, 0.39, 8.53], [3.39, 2.47, 7.61], [0.1, 2.42, 9.96], [2.5, 3.03, 9.75], [6.72, 0.0, 9.95], [2.31, 5.52, 9.96], [3.44, 2.4, 11.89], [1.21, 6.42, 11.9], [-1.07, 3.23, 11.92], [-1.07, 5.65, 11.94], [2.34, 5.64, 13.88], [6.79, 0.0, 13.89], [2.3, 3.22, 13.89], [0.02, 2.4, 13.91], [-1.07, 5.61, 15.86], [5.7, 3.22, 15.87], [3.4, 0.0, 15.87], [3.43, 2.42, 15.89], [0.04, 2.42, 17.83], [2.3, 3.22, 17.85], [6.79, 0.0, 17.85], [2.33, 5.61, 17.87], [3.42, 2.4, 19.81], [3.4, 0.0, 19.83], [5.7, 3.22, 19.83], [-1.05, 5.64, 19.84], [2.34, 5.64, 21.79], [6.79, 0.0, 21.81], [2.3, 3.22, 21.81], [0.02, 2.4, 21.82], [-1.07, 5.61, 23.77], [5.7, 3.22, 23.78], [3.4, 0.0, 23.78], [3.43, 2.42, 23.8], [0.07, 2.43, 25.71], [2.33, 3.24, 25.76], [-0.0, 0.0, 25.76], [2.31, 5.63, 25.8], [3.48, 2.34, 27.66], [1.17, 6.37, 27.79], [-1.06, 3.23, 27.69], [-1.11, 5.65, 27.79], [2.22, 5.67, 29.82], [6.66, 0.05, 29.74], [2.45, 3.33, 29.55], [0.1, 2.47, 29.65], [5.79, 1.62, 42.78], [1.27, 2.43, 41.67], [4.74, 2.38, 41.49], [-1.05, 4.09, 41.45], [1.14, 0.09, 39.98], [5.68, 1.7, 39.89], [-1.05, 4.09, 38.52], [0.06, 0.87, 38.5], [1.2, 2.48, 38.47], [5.72, 1.67, 36.99], [1.18, 0.06, 36.99], [1.19, 2.48, 35.52], [4.6, 2.48, 35.49], [-1.04, 4.08, 35.5], [1.14, 0.12, 34.1], [5.68, 1.7, 33.96], [-1.05, 4.04, 32.3], [0.16, 0.82, 32.58], [1.18, 2.51, 32.62], [-0.96, 6.38, 31.28], [1.31, 4.83, 42.78], [3.58, 5.64, 41.67], [0.26, 5.59, 41.49], [3.44, 0.88, 41.45], [3.45, 3.3, 39.98], [1.19, 4.92, 39.89], [3.44, 0.88, 38.52], [2.36, 4.08, 38.5], [3.51, 5.69, 38.47], [1.24, 4.89, 36.99], [3.48, 3.28, 36.99], [3.51, 5.7, 35.53], [0.12, 5.68, 35.51], [3.46, 0.86, 35.51], [3.42, 3.28, 34.06], [1.2, 4.91, 33.98], [3.46, 0.85, 32.46], [2.42, 4.09, 32.58], [3.54, 5.68, 32.7], [3.43, 3.07, 31.14]], "largest_force_eV_per_A": 0.017}, "notes_on_the_results": {"warnings": ["The Fermi level has reached r²SCAN's own conduction band, whose carriers hold it back, so the barriers are less sure. The edges are read just behind the relaxed atoms."]}, "run_times": ["structure search with the learned potential PET-MAD and D3 (88 atoms): 176 s on 16 vCPUs (AMD EPYC).", "r²SCAN+rVV10 potentials and edges of a bulk crystal in our DFT code (8 atoms): 7 s on 16 vCPUs (AMD EPYC).", "HSE06 band edges of a bulk crystal in our DFT code (8 atoms): 14 s on 16 vCPUs (AMD EPYC).", "r²SCAN+rVV10 relaxation of a slab in our DFT code, 3 runs (40 to 88 atoms): 77 to 677 s each on 16 vCPUs (Intel Xeon).", "r²SCAN+rVV10 single point of a slab in our DFT code, 3 runs (40 to 88 atoms): 82 to 576 s each on 16 vCPUs (Intel Xeon)."]}